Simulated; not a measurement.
{"series": "Adsorption of the fluoromethanes on bare bixbyite Y₂O₃(111)", "what_changes": "the number of F", "about": "These values are gathered from the members' own records, and the series may have further members that aren't given here. A pair of members is compared in the methods that have both. The methods disagree on it if two put it in opposite orders, each by more than any stated margin, and it's otherwise too close to tell if one is within that margin. Signs are counted likewise. A percentage is null where the mean size is within the margin. Agreement between methods doesn't show that they're right.", "quantities": [{"quantity": "adsorption energy, in eV", "methods_and_checks": ["Plane-wave PAW DFT, with one adsorbate in a periodic slab's cell. A learned potential proposed the poses, r²SCAN+rVV10 relaxed the best, and the other functionals took its lowest structure, which they relaxed again on metals and left as it was elsewhere, so another form may be lower in them. Each value is for the lowest structure found in which the adsorbate stays whole, counted from the clean slab and the free adsorbate, and is negative for binding. A member that reacted in every start, or in effect in its lowest structure, is missing. Reactions weren't searched for and no barrier was calculated, so a member with no remark on a lower product may be only metastable too. Members can also differ in their cell, as each one's coverage shows, and unlike surfaces in their slab's thickness and in how fully they're ended."], "members": [{"member": "CH4", "note": "0.5 per nm²; C partly bonded to the surface's Y at 3.21 Å", "r²SCAN+rVV10": -0.34, "rev-vdW-DF2": -0.27, "RPBE-D3": -0.34, "HSE06-D3": -0.37, "ωB97M-V": -0.35}, {"member": "CHF3", "note": "0.5 per nm²; F bonded to the surface's Y at 2.61 Å; its class is unchecked against measurements", "r²SCAN+rVV10": -0.77, "rev-vdW-DF2": -0.62, "RPBE-D3": -0.49, "HSE06-D3": -0.67, "ωB97M-V": -0.78}, {"member": "CF4", "note": "0.5 per nm²; F bonded to the surface's Y at 2.78 Å; its class is unchecked against measurements", "r²SCAN+rVV10": -0.42, "rev-vdW-DF2": -0.28, "RPBE-D3": -0.14, "HSE06-D3": -0.32, "ωB97M-V": -0.4}], "agreement": {"margin": 0.05, "all methods": {"on_each_member's_sign": {"agree": 3, "disagree": 0}, "on_each_pair's_order": {"agree": 2, "disagree": 1}}, "rev-vdW-DF2 against r²SCAN+rVV10": {"on_each_member's_sign": {"agree": 3, "disagree": 0}, "on_each_pair's_order": {"agree": 2, "disagree": 0, "too_close_to_tell": 1}, "mean_difference": 0.12, "mean_absolute_difference_as_percent_of_the_mean_size": 23.5, "mean_absolute_difference_in_changes_between_members_as_percent_of_their_mean_size": 18.6}, "RPBE-D3 against r²SCAN+rVV10": {"on_each_member's_sign": {"agree": 3, "disagree": 0}, "on_each_pair's_order": {"agree": 2, "disagree": 1}, "mean_difference": 0.187, "mean_absolute_difference_as_percent_of_the_mean_size": 36.6, "mean_absolute_difference_in_changes_between_members_as_percent_of_their_mean_size": 65.1}, "HSE06-D3 against r²SCAN+rVV10": {"on_each_member's_sign": {"agree": 3, "disagree": 0}, "on_each_pair's_order": {"agree": 2, "disagree": 0, "too_close_to_tell": 1}, "mean_difference": 0.0567, "mean_absolute_difference_as_percent_of_the_mean_size": 15.0, "mean_absolute_difference_in_changes_between_members_as_percent_of_their_mean_size": 30.2}, "ωB97M-V against r²SCAN+rVV10": {"on_each_member's_sign": {"agree": 3, "disagree": 0}, "on_each_pair's_order": {"agree": 2, "disagree": 0, "too_close_to_tell": 1}, "mean_difference": 0.0, "mean_absolute_difference_as_percent_of_the_mean_size": 2.6, "mean_absolute_difference_in_changes_between_members_as_percent_of_their_mean_size": 7.0}}}]}